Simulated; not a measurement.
{"title": "Ordered monolayers of R–SO₃H (R = 1H,1H,2H,2H-perfluorodecyl) on bare β-Ga₂O₃(010), rebuilt into ridges", "method": "Plane-wave PAW DFT in VASP 6.6.1, at 0 K with no vibrations. rev-vdW-DF2 relaxed the structures, and r²SCAN+rVV10, optB88-vdW and BEEF-vdW are single points on those. The three vdW-DFs use VASP's recommended PAW datasets at 500 eV, and r²SCAN+rVV10 harder ones at 600 eV. The single points have real-space projectors, a dipole correction and on a metal a finer mesh of k-points than the relaxations. Smearing is Gaussian, of 0.15 eV on a metal and otherwise 0.03, and energies are extrapolated to none. At each density, rigid molecules with extended chains were packed from random starts, the learned potential PET-MAD-S with D3 relaxed and varied the best of those, and DFT relaxed the lowest few. The free molecule is the lowest of up to four conformers, with its chain extended. A second search on the potential began from the lowest arrangements of the heads and their protons that it had found with ethyl tails.", "known_errors": "This kind of calculation missed our marks against measured monolayers, each of which was compared at its measured density, or else at the one with the lowest energy per molecule. For 33 layers the change of work function was off by 0.5 to 0.6 eV (69 to 87%, by the functional), mostly too negative, which is about as poor as guessing one value. Only 8 of those were measured from a clean face, and there rev-vdW-DF2 was off by 0.4 eV (56%). The tilts of 22 were off by 23° (109%), mostly too large. The thicknesses of 13 were off by 18%, and the densities of 18 by 19%, both mostly too small. The energies are unchecked. A second, harder search of 55 random layers found a packing over 0.1 eV lower for 3 of them, by up to 0.3 eV (16%). It moved their changes of work function, which depend strongly on the packing, by about 0.14 eV (12%) on average, and by up to 1.6 eV. Finer k-points moved 16 layers' energies by at most 0.02 eV (0.3% on average). The layer is a perfect crystal with at most three molecules in its cell, on a perfect face. So small a cell can space the heads unevenly, which overstates a layer's crowding. A real layer has disordered chains, domains and pinholes, and may rebuild the face, as thiolates do on Cu, Ag and Au by binding adatoms. The search started from the stated form of the head, with acidic protons free to move, so another form may be lower. No barrier to forming the layer, or to its falling apart, was calculated. The energies leave out the entropy that a gas loses on binding, and any solvent, so they don't by themselves say which density forms. ", "face": {"name": "bare β-Ga₂O₃(010), rebuilt into ridges", "made": "The slab was cut from the bulk crystal, with 6 planes, of which the lowest 2 are held. Its back is bare and relaxed. A wide search with a learned potential then found this form, in which a quarter of the top plane's Ga, each with two O, have moved on top of the rest, in rows, so that no Ga on that side has only three O. In rev-vdW-DF2, in our DFT code and a larger cell, it's 0.9 eV per nm² lower than the relaxed cut. It keeps the lattice constants of r²SCAN+rVV10, and was relaxed again in each layer's own cell.", "caveat": "A layer may bind the face as it was cut so much more strongly as to undo this form, which the search didn't try."}, "molecule": {"formula": "C₁₀H₅F₁₇O₃S", "smiles": "OS(=O)(=O)CCC(F)(F)C(F)(F)C(F)(F)C(F)(F)C(F)(F)C(F)(F)C(F)(F)C(F)(F)F", "R": "1H,1H,2H,2H-perfluorodecyl"}, "equation": "R–SO₃H → RSO₃* + H*", "notation": "* marks what is on the face, and a negative energy is downhill from the clean face and the gas. The H* is on one of the face's anions. A tilt is from the face's normal, and the thickness runs from the clean face's highest atom to each molecule's highest, both other than H, and is averaged over the cell's molecules. The change of work function is that of the vacuum level over the face, against that under the slab. It leaves out band bending.", "layers": [{"molecules_per_nm²": 2.91, "area_per_molecule_Å²": 34.4, "molecules_in_the_cell": 2, "k_points": "2×3", "energy_of_the_equation_per_molecule_eV": {"rev-vdW-DF2": -3.39, "r²SCAN+rVV10": -4.01, "optB88-vdW": -4.03, "BEEF-vdW": -3.14}, "energy_per_area_in_rev-vdW-DF2_eV_per_nm²": -9.9, "change_of_work_function_eV": {"rev-vdW-DF2": -1.12, "r²SCAN+rVV10": -1.17, "optB88-vdW": -1.13, "BEEF-vdW": -1.07}, "tilt_of_each_tail_degrees": [40, 43], "thickness_Å": 11.5, "gauche_bonds_within_the_cell's_tails": 0, "each_molecule's_bonds_to_the_face_Å": ["O–Ga 2.18, O–Ga 2.19, O–Ga 2.26", "O–Ga 2.14, O–Ga 2.28"], "packings_relaxed_with_the_potential": 479, "DFT's_other_packings_above_it_eV_per_molecule": [0.0, 0.04, 0.05, 0.11]}, {"molecules_per_nm²": 1.46, "area_per_molecule_Å²": 68.7, "molecules_in_the_cell": 1, "k_points": "2×3", "energy_of_the_equation_per_molecule_eV": {"rev-vdW-DF2": -3.79, "r²SCAN+rVV10": -4.55, "optB88-vdW": -4.44, "BEEF-vdW": -3.32}, "energy_per_area_in_rev-vdW-DF2_eV_per_nm²": -5.5, "change_of_work_function_eV": {"rev-vdW-DF2": -1.52, "r²SCAN+rVV10": -1.58, "optB88-vdW": -1.53, "BEEF-vdW": -1.51}, "tilt_of_each_tail_degrees": [72], "thickness_Å": 6.3, "gauche_bonds_within_the_cell's_tails": 0, "each_molecule's_bonds_to_the_face_Å": ["O–Ga 2.11, O–Ga 2.11, O–Ga 2.28"], "packings_relaxed_with_the_potential": 236, "DFT's_other_packings_above_it_eV_per_molecule": [0.08, 0.15]}], "between_the_densities": {"molecules_per_nm²_with_the_lowest_energy_per_molecule": {"rev-vdW-DF2": 1.46, "r²SCAN+rVV10": 1.46, "optB88-vdW": 1.46, "BEEF-vdW": 1.46}, "one_density_is_within_0.05_eV_of_the_lowest_in_every_method": true, "energy_of_each_added_molecule_eV": {"from 1.46 to 2.91 per nm²": {"rev-vdW-DF2": -3.0, "r²SCAN+rVV10": -3.5, "optB88-vdW": -3.6, "BEEF-vdW": -3.0}}, "note": "An added molecule's energy is a small difference between two layers, which magnifies their errors several times."}, "structure_of_one_layer": {"molecules_per_nm²": 2.91, "cell_Å": [[2.884, 11.854, 0.0], [-5.797, 0.0, 0.0], [0.0, 0.0, 42.0]], "atoms_Å": ["Ga -2.88 7.38 1.37 held", "Ga -0.05 4.48 1.37 held", "Ga 1.46 10.06 1.40 held", "Ga -4.38 1.80 1.40 held", "O -1.26 7.88 1.00 held", "O -1.66 3.98 1.00 held", "O 1.37 8.22 1.04 held", "O -4.30 3.64 1.04 held", "O -4.34 0.07 1.01 held", "O 1.42 11.79 1.01 held", "Ga -1.46 0.98 2.49 held", "Ga -1.47 10.88 2.49 held", "Ga -2.79 4.06 2.47 held", "Ga -0.13 7.80 2.47 held", "O 0.07 2.01 2.72 held", "O -2.99 9.85 2.72 held", "O -2.98 2.07 2.68 held", "O 0.05 9.79 2.68 held", "O 0.10 5.85 2.57 held", "O -3.03 6.01 2.57 held", "Ga -2.94 6.93 4.21", "Ga 0.03 4.92 4.22", "Ga 1.55 9.97 4.25", "Ga -4.47 1.89 4.23", "O -1.32 7.78 4.09", "O -1.61 4.09 4.10", "O 1.29 7.97 4.16", "O -4.21 3.89 4.15", "O -1.43 11.82 4.16", "O -1.49 0.04 4.16", "Ga -1.46 1.02 5.75", "Ga -1.44 10.82 5.75", "Ga -2.74 4.05 5.65", "Ga -0.17 7.82 5.62", "O 0.11 1.99 5.73", "O -3.03 2.08 5.67", "O 0.13 9.78 5.69", "O 0.03 5.92 5.78", "O -2.99 5.94 5.77", "Ga -2.92 6.91 7.37", "Ga -0.05 4.95 7.38", "Ga 1.55 9.98 7.25", "Ga -4.38 1.90 7.12", "O -1.40 7.97 7.14", "O -1.57 3.88 7.22", "O -1.46 11.86 7.28", "Ga -2.86 3.80 8.72", "Ga -2.96 0.00 8.67", "Ga -1.41 5.92 10.13", "Ga -0.19 8.08 8.59", "O -4.31 3.86 7.32", "O -0.01 6.12 8.82", "O -2.82 5.79 8.81", "O 1.37 8.02 7.33", "O -3.03 9.90 5.76", "O -1.53 0.02 7.30", "O -3.29 1.92 8.70", "O -1.57 3.98 10.22", "O 0.24 9.94 8.68", "O -1.22 7.86 10.25", "O 2.64 5.99 11.45", "S 1.48 5.06 11.48", "O 0.18 5.77 11.61", "O 1.45 4.04 10.40", "C 1.73 4.17 13.01", "C 0.55 3.29 13.41", "C 0.87 2.65 14.75", "F 1.97 1.81 14.61", "F 1.22 3.63 15.65", "C -0.29 1.82 15.37", "F -1.31 2.69 15.67", "F -0.74 0.95 14.41", "C 0.10 1.02 16.66", "F 0.94 0.01 16.29", "F 0.75 1.87 17.50", "C -1.10 0.38 17.44", "F -1.91 -0.28 16.56", "F -1.82 1.36 18.05", "C -0.61 -0.64 18.54", "F 0.47 -0.11 19.18", "F -0.24 -1.80 17.92", "C -1.67 -1.00 19.62", "F -1.82 0.07 20.46", "F -2.86 -1.25 19.01", "C -1.29 -2.26 20.48", "F 0.07 -2.34 20.62", "F -1.72 -3.38 19.84", "C -1.90 -2.27 21.92", "F -1.29 -1.37 22.71", "F -3.22 -1.99 21.87", "F -1.73 -3.50 22.46", "H 2.64 3.59 12.84", "H 1.92 4.95 13.76", "H -0.37 3.89 13.51", "H 0.37 2.49 12.67", "O -1.58 11.76 10.19", "S -2.89 11.07 10.17", "O -4.04 11.99 10.02", "O -2.90 9.91 9.23", "C -3.02 10.43 11.84", "C -4.22 9.49 12.05", "C -4.72 9.60 13.49", "F -3.66 9.81 14.36", "F -5.56 10.68 13.61", "C -5.46 8.32 13.99", "F -6.57 8.13 13.21", "F -4.59 7.28 13.83", "C -5.92 8.31 15.49", "F -4.80 8.27 16.27", "F -6.62 9.44 15.76", "C -6.84 7.08 15.86", "F -6.46 5.98 15.13", "F -8.12 7.38 15.53", "C -6.75 6.71 17.38", "F -6.69 7.87 18.10", "F -5.62 5.98 17.58", "C -7.97 5.89 17.91", "F -9.00 6.76 18.12", "F -8.34 4.97 16.97", "C -7.67 5.13 19.25", "F -7.01 5.97 20.10", "F -6.88 4.06 18.98", "C -8.94 4.60 20.00", "F -9.67 5.61 20.50", "F -9.71 3.87 19.16", "F -8.54 3.81 21.02", "H -2.07 9.93 12.07", "H -3.09 11.34 12.46", "H -5.06 9.75 11.39", "H -3.93 8.45 11.84", "H -2.04 8.41 10.12", "H -0.70 3.52 10.15"]}, "run_times": ["rev-vdW-DF2 relaxation of a molecule in VASP, with the learned potential PET-MAD-S choosing the steps, 3 runs (36 atoms): 554 to 1,291 s each on 32 vCPUs (AMD EPYC).", "single points of a molecule in VASP, in rev-vdW-DF2, optB88-vdW, BEEF-vdW (36 atoms): 1,272 s on 32 vCPUs (AMD EPYC).", "single points of a molecule in VASP, in r²SCAN+rVV10 (36 atoms): 409 s on 32 vCPUs (Intel Xeon).", "search over packings with the learned potential PET-MAD-S and D3, 18 runs (84 to 132 atoms): 517 to 1,182 s each on 32 vCPUs (AMD EPYC, Intel Xeon).", "rev-vdW-DF2 relaxation in VASP, with the learned potential PET-MAD-S choosing the steps, 11 runs (60 to 132 atoms): 400 to 1,736 s each on 32 vCPUs (AMD EPYC, Intel Xeon).", "single points in VASP, in rev-vdW-DF2, optB88-vdW, BEEF-vdW, 3 runs (60 to 132 atoms): 980 to 2,621 s each on 32 vCPUs (AMD EPYC, Intel Xeon).", "single points in VASP, in r²SCAN+rVV10, 3 runs (60 to 132 atoms): 1,988 to 4,003 s each on 32 vCPUs (AMD EPYC, Intel Xeon).", "single points in VASP, in rev-vdW-DF2, with spin, 2 runs (96 to 132 atoms): 1,099 to 1,205 s each on 32 vCPUs (AMD EPYC).", "search over packings with the learned potential PET-MAD-S and D3, 18 runs (72 to 96 atoms): 237 to 668 s each on 16 vCPUs (AMD EPYC, Intel Xeon)."]}